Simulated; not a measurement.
{"formula": "Th2CmO6", "space_group": "P-3m1", "property": "Bader charges", "method": {"name": "r²SCAN, with Bader's analysis of the density", "program": "our DFT code", "known_error": "In our tests on over 100 crystals, our DFT code's and VASP's mean charges of an element differed by 0.01 e in the median, and by about 0.3 e at most, in perchlorates, where our DFT code's match a calculation with all the electrons."}, "notes": ["Sites are numbered by element in the order of the structure's list, and are given only where an element's atoms differ by 0.05 e or more.", "A Bader charge is not an oxidation state: in a salt it's usually smaller, and in an alloy it also counts how the atoms share the space.", "Our own script averages the atoms' charges, and gives any maximum of the density on a bond between two like atoms of a non-metal or metalloid to those atoms.", "Electrons between the atoms, as in an electride, count as an atom's unless the density has a maximum there.", "The values leave out spin–orbit coupling.", "The remaining notes are on the crystal's structure and ground state.", "Nearly all the compounds of Cm from which the hull is built are copies of like elements' compounds, so a missing competing phase is likelier than usual.", "A partly filled 5f shell has several states in r²SCAN, and a calculation can end in one that is up to 0.1 eV per atom above the lowest, with another gap and another ranking of the magnetic orders.", "The ground state's moments on curium are the spins alone, without the orbital moments that spin–orbit coupling brings. The real moments on curium, and their order, may be quite different, or they may vanish.", "r²SCAN can choose the wrong magnetic order in a metal."], "caution": "The crystal's structure or ground state is in some doubt; see the notes after the results.", "values": {"mean_charges_e": {"Th": 2.77, "Cm": 2.34, "O": -1.31}, "charges_of_unlike_sites_e": {"O1": -1.35, "O2": -1.21, "O3": -1.38}, "mean_basin_volumes_Å3": {"Th": 17.0, "Cm": 15.3, "O": 13.1}}, "structure": {"cell": {"a": 3.922, "c": 9.597}, "sites": [["Th", "2d", "1/3", "2/3", 0.3296], ["Cm", "1a", 0, 0, 0], ["O", "2c", 0, 0, 0.2448], ["O", "2d", "1/3", "2/3", 0.0769], ["O", "2d", "1/3", "2/3", 0.5847]], "relaxed_in": "r²SCAN", "starting_structure": "a guess, made by putting other elements into another crystal's structure, with its cell estimated from like compounds, by learned potentials and a fit to DFT's volumes"}, "ground_state": {"method": "r²SCAN", "program": "our DFT code", "energy_above_hull_meV_per_atom": 16, "magnetic_order": "ferromagnetic", "kind_of_order_is_decided_in_this_method": false}, "notes_on_the_results": {"notes": ["The remaining notes are on the crystal's structure and ground state.", "The magnetic order is undecided, since the lowest states are too close to rank with confidence.", "r²SCAN puts the filled 5f levels of curium too high and the empty ones too low, which can close a gap, and then makes its magnetic order unreliable. Such salts are usually insulators, so the real crystal may well have a gap."]}, "run_times": {"this_property": ["Our DFT code, r²SCAN single point with Bader charges (9 atoms, 1,152 k-points, spin-polarised): 28 s on 16 vCPUs (Intel Xeon)."]}}